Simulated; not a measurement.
{"reaction": "Rh(C2H4)(acac) + PH3 → RhH(C2H4)(acac)(PH2)", "what": "Oxidative addition in the gas: the metal inserts into the P–H bond of PH3.", "abbreviations": {"acac": "acetylacetonate, C5H7O2"}, "about": "One reaction of two uncharged molecules in the gas. The first is a precursor for atomic layer or chemical vapour deposition, a fragment of one or the product of its earlier exchanges, and the other a co-reactant, etchant, by-product or radical that it may meet. Such reactions run where doses overlap, and are only analogues of those on a surface. The reaction was listed by rule, so the same pair may react faster in another way, and its molecules may never have been made. Each is taken as a monomer, though some, such as BH3 and many of Al's, dimerise. Formulas show which atoms are joined, and no multiple bonds.", "method": {"program": "PySCF 2.15.1, in Gaussian basis sets with density fitting. Elements beyond Kr have scalar-relativistic core potentials, and lighter ones no relativity.", "search": "The learned potential OrbMol-v2 searched each molecule's shapes, conformers and spins. It sought the path from random guesses with the bonds half made, and by drawing the free molecules together, and followed each saddle down on both sides. Isomers of one complex are taken to interconvert freely.", "structures": "The lowest few forms of each molecule and the lowest path's saddles were relaxed in ωB97X-D3(BJ), in def2-TZVP with def2-SVP on C and H. So were that path's intermediates, and the reactants' complex and the deepest one where the potential binds them by over 34 kJ/mol, in one whole spin. That functional also gave the harmonic vibrations (by finite differences), the dipoles, the Mayer bond orders and the Hirshfeld charges, whose free atoms are spherical, spin-restricted Hartree–Fock ones.", "energies": "Single points on those structures in def2-TZVPD, with no counterpoise correction. ωB97M-V is the main method, and each molecule has the spin that is lowest in it. Open shells are unrestricted, and so is a singlet saddle, pair's complex or molecule with a partly filled d shell, where ωB97X-D3(BJ) finds that lower. Those states were tested for stability only in that functional, from which the others start. The d⁰ molecules of Cr, Ru and Os were tested too, unless a doubt says otherwise, but are taken as open shells only where all four functionals prefer that by 8 kJ/mol or more, since exact exchange favours it. Other singlet molecules are restricted and untested. r²SCAN has no exact exchange, and usually puts barriers too low. Spin–orbit coupling is left out, but for the levels of free O, OH and halogen atoms, which are from separate first-order PBE0 runs in our DFT code.", "thermal_terms": "Ideal gases at 1 bar, of rigid rotors with unscaled harmonic vibrations, each in one conformer. The entropy of modes under about 100 cm⁻¹ is damped by Grimme's formula. All the methods share these terms.", "rates": "Transition-state theory from the free reactants over each saddle, with Eckart's tunnelling. That is in series with their meeting, as hard spheres 5 Å across, and with the products' parting, by detailed balance with such a meeting (or for a single product, with its falling apart at kT/h). They're forward rates, in the limit of high pressure, with any complex in a steady state. An error of 10 kJ/mol changes one eightfold at 300 °C. The shared entropies' error can be tenfold too, and isn't in the spread."}, "known_errors": ["Against measurements on small molecules, ωB97M-V missed three of our five marks. Its reaction enthalpies are off by 7 kJ/mol on average (8%) in 27 cases with no transition metal, which passed, and by 20 (24%) in 14 with one, which missed. Its 16 rates of abstraction are off threefold on average, which passed. Its 12 other rates are off twentyfold, and their changes between like cases by 106%, which missed. The worst are its only two of transition metals: Ti(NMe2)4 with NH3 is ten million times too slow, for no known reason, and Fe(CO)4 with H2, which changes spin, 20,000 times too fast. Its 20 activation energies are off by 7 kJ/mol (42%), which missed. In that order CCSD(T), which lacks that Ti case, is off by 6%, 16%, elevenfold, eightfold and 21%. Four more cases have no calculated rate. Nearly all the rates are of silanes and germanes, and none is of Mo, W, Ru, Rh or Ir, nor of an exchange between centres, a silylation, an addition to an oxo or a transfer of O.", "In 47 random cases with a rate, most of them small, a separate search from other random starts gave one over ten times higher in 1 (2%), by 300,000 times, and over ten times lower in 2.", "DFT refines only the potential's lowest saddle for a stage, unless that fails. "], "molecules": {"Rh(C2H4)(acac)": {"spin": "singlet", "other_spins_over_it_kJ_mol": {"triplet": {"ωB97M-V": 33.1, "PW6B95-D3(BJ)": 39.2, "PBE0-D3(BJ)": 32.6, "r²SCAN-D4": 37.9}}, "charges_e": ["Rh +0.33"], "dipole_D": 1.58, "symmetry_number": 1}, "PH3": {"spin": "singlet", "reacting_bonds": ["P–H 1.42 Å, order 0.98"], "charges_e": ["P +0.02"], "dipole_D": 0.72, "symmetry_number": 3}, "RhH(C2H4)(acac)(PH2)": {"spin": "singlet", "reacting_bonds": ["Rh–P 2.31 Å, order 0.75", "Rh–H 1.60 Å, order 0.50"], "charges_e": ["Rh +0.29"], "dipole_D": 1.77, "symmetry_number": 1}}, "the_parted_bond_in_the_product": "P–H 1.68 Å, order 0.50", "reaction_enthalpy_at_298_K_kJ_mol": {"ωB97M-V": -113.0, "PW6B95-D3(BJ)": -116.7, "PBE0-D3(BJ)": -130.9, "r²SCAN-D4": -147.9, "range": "34.9 kJ/mol, 27% of their mean size", "signs": "agree"}, "of_which_zero_point_kJ_mol": 9.6, "reaction_entropy_at_298_K_J_mol_K": -156.4, "ωB97M-V_reaction_free_energy_at_1_bar_kJ_mol": {"100 °C": -54.4, "200 °C": -38.6, "300 °C": -22.9, "400 °C": -7.4}, "paths": [{"whole_spin": "singlet", "tries": 100, "path": "The lowest found. A lower one may exist.", "stages": [{"no_barrier": "On the potential the free reactants can fall together into the product with no barrier. ωB97X-D3(BJ) single points at 22 places on that approach, from +4 to -130 kJ/mol over those molecules in their lowest spins, show none over 4 kJ/mol, though one between two of them wouldn't show, and that functional and basis tend to bind more than ωB97M-V does."}], "lowest_complexes_found": [{"what": "the reactants' complex", "enthalpy_over_the_free_reactants_at_298_K_kJ_mol": {"ωB97M-V": -165.4, "PW6B95-D3(BJ)": -167.8, "PBE0-D3(BJ)": -181.1, "r²SCAN-D4": -192.9, "range": "27.5 kJ/mol, 16% of their mean size", "signs": "agree"}, "entropy_at_298_K_J_mol_K": -151.1, "parting": ["P–H 1.41 Å, order 0.94"], "forming": ["Rh–P 2.19 Å, order 0.96", "Rh–H 3.13 Å, order 0.00"], "charge_on_the_first_reactants_atoms_e": -0.15}]}], "rates": {"no_saddle": "The methods enter only by the reaction's free energy, so their agreement says nothing of the rate's error.", "°C": [100, 200, 300, 400], "log10_rate_constant_cm3_per_molecule_and_s": {"hard spheres": [-9.4, -9.3, -9.3, -9.3]}, "ωB97M-V_log10_chance_per_collision": [0.0, 0.0, 0.0, 0.0], "ωB97M-V_limited_at_300_°C_by": "the reactants' meeting, so this is only a ceiling, and the need to line up can make the real rate far lower"}, "doubts": ["A single product has to lose its energy in collisions, so at a reactor's low pressure the rate can be far lower, or the product may fall apart in another way."], "notes_on_the_results": {"doubts": ["In the product the parted bond is only 0.26 Å longer than it was, so some of it remains, as a bridge or as in a σ complex."]}, "run_times": ["search over shapes, conformers and spins, with the learned potential OrbMol-v2, 2 runs (4 to 21 atoms): 14 to 115 s each on 4 vCPUs (AMD EPYC, Intel Xeon).", "ωB97X-D3(BJ) relaxations and vibrations, and single points in four functionals, in PySCF (21 atoms): 4,312 s on 8 vCPUs (AMD EPYC).", "ωB97X-D3(BJ) relaxations and vibrations, and single points in four functionals, in PySCF (4 atoms): 21 s on 4 vCPUs (AMD EPYC).", "search over shapes, conformers and spins, with the learned potential OrbMol-v2 (25 atoms): 138 s on 16 vCPUs (AMD EPYC).", "ωB97X-D3(BJ) relaxations and vibrations, and single points in four functionals, in PySCF, 2 runs (25 atoms): 1,906 to 6,327 s each on 16 vCPUs (AMD EPYC).", "search for a reaction's path, with the learned potential OrbMol-v2 (25 atoms): 1,055 s on 16 vCPUs (AMD EPYC).", "ωB97X-D3(BJ) single points along a path, in PySCF (25 atoms): 2,548 s on 16 vCPUs (AMD EPYC).", "ωB97X-D3(BJ) relaxation of a complex, its vibrations, and single points in four functionals, in PySCF (25 atoms): 3,091 s on 16 vCPUs (AMD EPYC)."]}